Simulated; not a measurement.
{"reaction": "HfF4 + (CH3)2NNH2 → Hf(CH3N(CH3)NH)F3 + HF", "what": "Protolysis in the gas: the CH3N(CH3)NH of (CH3)2NNH2 takes the place of F on Hf, and that leaves with its H.", "about": "One reaction of two uncharged molecules in the gas. The first is a precursor for atomic layer or chemical vapour deposition, a fragment of one or the product of its earlier exchanges, and the other a co-reactant, etchant, by-product or radical that it may meet. Such reactions run where doses overlap, and are only analogues of those on a surface. The reaction was listed by rule, so the same pair may react faster in another way, and its molecules may never have been made. Each is taken as a monomer, though some, such as BH3 and many of Al's, dimerise. Formulas show which atoms are joined, and no multiple bonds.", "method": {"program": "PySCF 2.15.1, in Gaussian basis sets with density fitting. Elements beyond Kr have scalar-relativistic core potentials, and lighter ones no relativity.", "search": "The learned potential OrbMol-v2 searched each molecule's shapes, conformers and spins. It sought the path from random guesses with the bonds half made, and by drawing the free molecules together, and followed each saddle down on both sides. Isomers of one complex are taken to interconvert freely.", "structures": "The lowest few forms of each molecule and the lowest path's saddles were relaxed in ωB97X-D3(BJ), in def2-TZVP with def2-SVP on C and H. So were that path's intermediates, and the reactants' complex and the deepest one where the potential binds them by over 34 kJ/mol, in one whole spin. That functional also gave the harmonic vibrations (by finite differences), the dipoles, the Mayer bond orders and the Hirshfeld charges, whose free atoms are spherical, spin-restricted Hartree–Fock ones.", "energies": "Single points on those structures in def2-TZVPD, with no counterpoise correction. ωB97M-V is the main method, and each molecule has the spin that is lowest in it. Open shells are unrestricted, and so is a singlet saddle, pair's complex or molecule with a partly filled d shell, where ωB97X-D3(BJ) finds that lower. Those states were tested for stability only in that functional, from which the others start. The d⁰ molecules of Cr, Ru and Os were tested too, unless a doubt says otherwise, but are taken as open shells only where all four functionals prefer that by 8 kJ/mol or more, since exact exchange favours it. Other singlet molecules are restricted and untested. r²SCAN has no exact exchange, and usually puts barriers too low. Spin–orbit coupling is left out, but for the levels of free O, OH and halogen atoms, which are from separate first-order PBE0 runs in our DFT code.", "CCSD(T)": "On restricted Hartree–Fock orbitals with a frozen core, in def2-TZVPP, plus MP2's change on going to def2-QZVPP. It isn't extrapolated to a complete basis. Transition metals' outer s and p shells, and the d shells of Ga to Br and In to I, are correlated in these valence bases with no counterpoise correction, which overbinds their saddles and complexes (by up to 26 kJ/mol, or 39%, in a few tests in MP2).", "thermal_terms": "Ideal gases at 1 bar, of rigid rotors with unscaled harmonic vibrations, each in one conformer. The entropy of modes under about 100 cm⁻¹ is damped by Grimme's formula. All the methods share these terms.", "rates": "Transition-state theory from the free reactants over each saddle, with Eckart's tunnelling. That is in series with their meeting, as hard spheres 5 Å across, and with the products' parting, by detailed balance with such a meeting (or for a single product, with its falling apart at kT/h). They're forward rates, in the limit of high pressure, with any complex in a steady state. An error of 10 kJ/mol changes one eightfold at 300 °C. The shared entropies' error can be tenfold too, and isn't in the spread."}, "known_errors": ["Against measurements on small molecules, ωB97M-V missed three of our five marks. Its reaction enthalpies are off by 7 kJ/mol on average (8%) in 27 cases with no transition metal, which passed, and by 20 (24%) in 14 with one, which missed. Its 16 rates of abstraction are off threefold on average, which passed. Its 12 other rates are off twentyfold, and their changes between like cases by 106%, which missed. The worst are its only two of transition metals: Ti(NMe2)4 with NH3 is ten million times too slow, for no known reason, and Fe(CO)4 with H2, which changes spin, 20,000 times too fast. Its 20 activation energies are off by 7 kJ/mol (42%), which missed. In that order CCSD(T), which lacks that Ti case, is off by 6%, 16%, elevenfold, eightfold and 21%. Four more cases have no calculated rate. Nearly all the rates are of silanes and germanes, and none is of Mo, W, Ru, Rh or Ir, nor of an exchange between centres, a silylation, an addition to an oxo or a transfer of O.", "In 47 random cases with a rate, most of them small, a separate search from other random starts gave one over ten times higher in 1 (2%), by 300,000 times, and over ten times lower in 2.", "DFT refines only the potential's lowest saddle for a stage, unless that fails. "], "molecules": {"HfF4": {"spin": "singlet", "reacting_bonds": ["Hf–F 1.90 Å, order 0.98"], "charges_e": ["Hf +1.07"], "dipole_D": 0.01, "symmetry_number": 12}, "(CH3)2NNH2": {"spin": "singlet", "reacting_bonds": ["H–N 1.01 Å, order 0.99"], "dipole_D": 1.7, "symmetry_number": 1}, "Hf(CH3N(CH3)NH)F3": {"spin": "singlet", "reacting_bonds": ["Hf–N 2.02 Å, order 0.94; summed over that group's 2 donor atoms, 1.26"], "charges_e": ["Hf +0.87"], "dipole_D": 5.14, "symmetry_number": 1}, "HF": {"spin": "singlet", "reacting_bonds": ["H–F 0.93 Å, order 0.97"], "dipole_D": 1.9, "symmetry_number": 1}}, "reaction_enthalpy_at_298_K_kJ_mol": {"ωB97M-V": 49.5, "PW6B95-D3(BJ)": 48.7, "PBE0-D3(BJ)": 49.7, "r²SCAN-D4": 56.7, "CCSD(T)": 38.8, "range": "17.9 kJ/mol, 37% of their mean size", "signs": "agree"}, "of_which_zero_point_kJ_mol": -8.9, "reaction_entropy_at_298_K_J_mol_K": -21.3, "ωB97M-V_reaction_free_energy_at_1_bar_kJ_mol": {"100 °C": 57.9, "200 °C": 60.3, "300 °C": 62.5, "400 °C": 64.6}, "paths": [{"whole_spin": "singlet", "tries": 64, "path": "The lowest found. A lower one may exist.", "stages": [{"no_barrier": "On the potential the free products can fall together into the reactants' complex with no barrier. ωB97X-D3(BJ) single points at 19 places on that approach, from +1 to -185 kJ/mol over those molecules in their lowest spins, show none over 4 kJ/mol, though one between two of them wouldn't show, and that functional and basis tend to bind more than ωB97M-V does."}], "lowest_complexes_found": [{"what": "the reactants' complex", "enthalpy_over_the_free_reactants_at_298_K_kJ_mol": {"ωB97M-V": -117.3, "PW6B95-D3(BJ)": -113.2, "PBE0-D3(BJ)": -106.8, "r²SCAN-D4": -112.7, "range": "10.5 kJ/mol, 9% of their mean size", "signs": "agree"}, "entropy_at_298_K_J_mol_K": -168.3, "parting": ["Hf–F 1.97 Å, order 0.81", "H–N 1.01 Å, order 0.95"], "forming": ["Hf–N 2.37 Å, order 0.31; summed over that group's 2 donor atoms, 0.57", "H–F 2.65 Å, order 0.00"], "charge_on_the_first_reactants_atoms_e": -0.42}]}], "rates": {"no_saddle": "The methods enter only by the reaction's free energy, so their agreement says nothing of the rate's error.", "°C": [100, 200, 300, 400], "log10_rate_constant_cm3_per_molecule_and_s": {"ωB97M-V": [-17.4, -15.9, -14.9, -14.2], "PW6B95-D3(BJ)": [-17.3, -15.8, -14.8, -14.1], "PBE0-D3(BJ)": [-17.4, -15.9, -14.9, -14.2], "r²SCAN-D4": [-18.4, -16.7, -15.6, -14.7], "CCSD(T)": [-15.9, -14.7, -13.9, -13.4], "range": [2.5, 2.0, 1.7, 1.3]}, "ωB97M-V_log10_chance_per_collision": [-7.9, -6.4, -5.5, -4.8], "ωB97M-V_limited_at_300_°C_by": "the products' parting, so this is only a ceiling, and the need to line up can make the real rate far lower"}, "run_times": ["search over shapes, conformers and spins, with the learned potential OrbMol-v2, 4 runs (2 to 15 atoms): 12 to 49 s each on 4 vCPUs (AMD EPYC, Intel Xeon).", "ωB97X-D3(BJ) relaxations and vibrations, and single points in four functionals, in PySCF, 2 runs (5 to 15 atoms): 80 to 882 s each on 8 vCPUs (AMD EPYC).", "ωB97X-D3(BJ) relaxations and vibrations, and single points in four functionals, in PySCF, 2 runs (2 to 12 atoms): 10 to 291 s each on 4 vCPUs (AMD EPYC).", "search for a reaction's path, with the learned potential OrbMol-v2 (17 atoms): 474 s on 16 vCPUs (AMD EPYC).", "ωB97X-D3(BJ) single points along a path, in PySCF (17 atoms): 246 s on 16 vCPUs (Intel Xeon).", "ωB97X-D3(BJ) relaxation of a complex, its vibrations, and single points in four functionals, in PySCF (17 atoms): 802 s on 16 vCPUs (AMD EPYC).", "CCSD(T) in a triple-zeta basis, and MP2 in that and a quadruple-zeta one, in PySCF, 2 runs (5 to 12 atoms): 209 to 357 s each on 8 vCPUs (AMD EPYC).", "CCSD(T) in a triple-zeta basis, and MP2 in that and a quadruple-zeta one, in PySCF (15 atoms): 2,575 s on 32 vCPUs (AMD EPYC).", "CCSD(T) in a triple-zeta basis, and MP2 in that and a quadruple-zeta one, in PySCF (2 atoms): 4 s on 4 vCPUs (AMD EPYC)."]}